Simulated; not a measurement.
{"formula": "Ca5Rh12Ga7", "space_group": "R-3m", "property": "Bader charges", "method": {"name": "r²SCAN, with Bader's analysis of the density", "program": "our DFT code", "known_error": "In our tests on over 100 crystals, our DFT code's and VASP's mean charges of an element differed by 0.01 e in the median, and by about 0.3 e at most, in perchlorates, where our DFT code's match a calculation with all the electrons."}, "notes": ["Sites are numbered by element in the order of the structure's list, and are given only where an element's atoms differ by 0.05 e or more.", "A Bader charge is not an oxidation state: in a salt it's usually smaller, and in an alloy it also counts how the atoms share the space.", "Our own script averages the atoms' charges, and gives any maximum of the density on a bond between two like atoms of a non-metal or metalloid to those atoms.", "Electrons between the atoms, as in an electride, count as an atom's unless the density has a maximum there."], "values": {"mean_charges_e": {"Ca": 1.39, "Rh": -0.79, "Ga": 0.35}, "charges_of_unlike_sites_e": {"Ca1": 1.43, "Ca2": 1.42, "Ca3": 1.34, "Rh1": -0.81, "Rh2": -0.76, "Ga1": 0.18, "Ga2": 0.36, "Ga3": 0.36, "Ga4": 0.43}, "mean_basin_volumes_Å3": {"Ca": 13.5, "Rh": 20.8, "Ga": 13.7}}, "structure": {"cell": {"a": 5.57, "c": 46.109}, "sites": [["Ca", "3a", 0, 0, 0], ["Ca", "6c", 0, 0, 0.0768], ["Ca", "6c", 0, 0, 0.151], ["Rh", "18h", 0.1647, 0.8353, 0.2092], ["Rh", "18h", 0.1658, 0.8342, 0.3747], ["Ga", "3b", 0, 0, 0.5], ["Ga", "6c", 0, 0, 0.2505], ["Ga", "6c", 0, 0, 0.3332], ["Ga", "6c", 0, 0, 0.4169]], "relaxed_in": "r²SCAN", "starting_structure": "a guess, made by putting other elements into another crystal's structure, and relaxing or resizing it with learned potentials"}, "ground_state": {"method": "r²SCAN", "program": "our DFT code", "energy_above_hull_meV_per_atom": 0, "magnetic_order": "none"}, "run_times": {"this_property": ["Our DFT code, r²SCAN single point with Bader charges (24 atoms, 338 k-points): 47 s on 16 vCPUs (Intel Xeon)."]}}